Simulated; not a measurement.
{"material": "Pnma Ni₂Si(001) on P2/c ScTaO₄(110)", "family": "metals on semiconductors and insulators", "design": {"substrate": "ScTaO4", "film": "Ni2Si", "fit": 1}, "method": "One abrupt interface between two stoichiometric slabs in vacuum, at 0 K, with the film strained to the substrate. Indices are on the axes of each space group's standard setting. Each crystal was relaxed beforehand in r²SCAN+rVV10 in VASP. The learned potential PET-MAD ranked its faces and endings, and with D3 chose the arrangement, and but for magnetic metals and some other magnets set the film's thinning and inner displacements and each slab's far face, which DFT holds as they are. r²SCAN+rVV10 in our DFT code (PAW, 480 eV, dipole correction) relaxed up to 6 Å on each side of the interface, and the same atoms of each slab alone, for up to three pairs of endings. The values are those of the pair with the highest work of separation less the cost of its two cuts, which is the potential's less what the bare slabs gain in DFT. Band edges are those of the unstrained bulk crystals in HSE06, plus any spin–orbit shift from r²SCAN in VASP, lined up by the atoms' potentials in each slab's middle, and followed to the interface along any field there.", "check_against_measurements": {"summary": "The barriers were compared with published measurements on 249 pairs, whatever face was measured and with a pair's two barriers related by its measured gap, and were 0.45 eV off for electrons and 0.53 for holes (root mean square), with the largest misses on wide gaps. Their differences between two substrates under one metal beat predicting none, though for electrons only narrowly without the gaps of over 5 eV, but those between two metals on one substrate didn't: they were 0.44 eV off against 0.38, though 70% of those measured at 0.2 eV or more had the right sign. The works were compared with those of 62 pairs, mostly from liquid drops on ceramics or glass and then raised by 28% (the median by which the solid metals' calculated surface energies exceed their liquids' measured surface tensions), and were 0.76 J/m² too high on average, most of all on nitrides, SiC and diamond, and their differences were worse than predicting none (1.04 against 0.54 J/m²). The dipole is unchecked. Where two metals' barriers were calculated to differ by 0.65 eV or more, the measured difference was typically a third of that, so a ranking of metals is the calculation's, and may not hold in real contacts. The 25 electron barriers that were calculated at 0.6 eV or less, with 1.5 eV or more for holes, were 0.5 eV too low on average. About a fifth of the library was added after this comparison: most of its magnets, ordered alloys and semimetals, every crystal of over 24 atoms, and those with Pr, Nd or a noble gas. Eleven electron barriers with those metals, seven of them Cr's, were then 0.77 eV off, or 0.43 without Cr on BN, which was 2.2 eV too low. Three more were stopped unfinished.", "properties": {"electron barrier": {"bar": "missed, with an error in a change of substrate of 0.63 eV, against a bar of 0.40 and 1.31 for predicting no change", "least_change_taken_as_resolved": "0.65 eV"}, "hole barrier": {"bar": "missed, with an error in a change of substrate of 0.80 eV, against a bar of 0.40 and 1.71 for predicting no change", "least_change_taken_as_resolved": "0.8 eV"}}, "failed": {"a barrier's change between two metals on one substrate": "an error of 0.44 eV, against a bar of 0.40 and 0.38 for predicting no change", "work of separation": "an error in a change of 1.04 J/m², against a bar of 0.45 and 0.54 for predicting no change"}}, "known_limit": "Against measurements of liquid metals on crystals with a gap, this method's works of separation did worse than predicting no change. They are those of ideal, clean faces, and can be many times the measured ones, above all on diamond, SiC and nitrides.", "warnings": ["Nothing tests how far the two crystals would react in time, or whether this interface could be grown. Other faces, endings or oxygen contents can give very different values."], "substrate": {"formula": "ScTaO4", "space_group": "P2/c", "lattice_lengths_A": [4.803, 5.675, 5.108], "face": "(110)", "cells_in_the_ending": 1, "outer_planes_before_relaxing": "ScTaO₂, O₂ at 0.8 Å, O₂ at 2.0 Å, ScTaO₂ at 2.7 Å", "on_the_relaxed_bare_face": "each element's outermost atom lies at a depth of 0.0 Å for O, 0.6 Å for Sc and 0.7 Å for Ta", "hse06_gap_eV": 5.79, "r2scan_rvv10_gap_without_spin_orbit_coupling_eV": 4.66, "spin_orbit_coupling_included": true, "bare_ionisation_energy_eV": 8.08, "bare_electron_affinity_eV": 2.29}, "film": {"formula": "Ni2Si", "space_group": "Pnma", "lattice_lengths_A": [4.913, 3.698, 6.996], "face": "(001)", "cells_in_the_ending": 1, "outer_planes_before_relaxing": "Ni, Si at 0.4 Å, Ni at 1.0 Å, Ni at 1.6 Å", "on_the_relaxed_bare_face": "each element's outermost atom lies at a depth of 0.0 Å for Ni and 0.2 Å for Si", "note": "The lattice lengths are the unstrained crystal's, and the bare levels the strained film's.", "bare_work_function_eV": 4.53}, "fit": "2 cells of Ni₂Si(001) on 1 of ScTaO₄(110), with [100] along [001], in 38.0 Å² and 108 atoms; the film is strained by +4.2% and +0.3% in the plane and −1.4% along its normal", "values": {"electron_barrier_eV": 1.75, "hole_barrier_eV": 4.04, "work_of_separation_J_per_m2": 1.74, "shortest_distance_across_A": 1.67, "interface_dipole_eV": 0.49}, "standard_errors": {}, "definitions": {"electron_barrier_eV": "The substrate's conduction edge less the Fermi level.", "hole_barrier_eV": "The Fermi level less the substrate's valence edge.", "work_of_separation_J_per_m2": "The energy to part the interface into two relaxed slabs, with the film still strained.", "shortest_distance_across_A": "The shortest distance between an atom of the substrate and one of the film.", "interface_dipole_eV": "How far joining raises the film's levels against the substrate's, from where a common vacuum level puts them."}, "search": ["the learned potential PET-MAD, with D3's dispersion, relaxed 48 placings of 3 pairs of endings, and has a work of separation of 1.84 J/m² for this one", "ScTaO₄ ends, before relaxing and in one cell of its face, in ScTaO₂, O₂ at 0.8 Å, O₂ at 2.0 Å, ScTaO₂ at 2.7 Å", "Ni₂Si ends, before relaxing and in one cell of its face, in Ni, Si at 0.4 Å, Ni at 1.0 Å, Ni at 1.6 Å"], "other_endings": ["in the same DFT with Ni₂Si ending in Ni, Si at 0.6 Å, Ni at 1.0 Å, Ni at 1.9 Å, which ranks 0.24 J/m² behind: electron barrier 1.41 eV, hole barrier 4.38 eV, dipole +1.06 eV and work of separation 1.36 J/m², with a bare work function of 4.76 eV for Ni₂Si and Si–O nearest across (its joined cell's furthest atom, of O, moved 0.86 Å)", "in the same DFT with Ni₂Si ending in Si, Ni at 0.4 Å, Ni at 1.2 Å, Si at 1.6 Å, which ranks 0.39 J/m² behind: electron barrier 1.93 eV, hole barrier 3.86 eV, dipole +0.68 eV and work of separation 1.34 J/m², with a bare work function of 4.90 eV for Ni₂Si and Si–O nearest across (its joined cell's furthest atom, of O, moved 0.38 Å)"], "bonding": "shortest distance across 1.67 Å (Si–O, the film's atom first); contacts within 1.17 times their covalent radii and 0.7 Å of both atoms' shortest: Si–O 5.3 per nm² at 1.67–1.80 Å, Ni–O 5.3 per nm² at 1.93–2.02 Å, Ni–Ta 5.3 per nm² at 2.50–2.65 Å, Ni–Sc 2.6 per nm² at 2.76 Å", "structure": {"cell_A": [[5.108, 0.0, 0.0], [-0.122, 7.434, 0.0], [0.0, 0.0, 44.8]], "symbols": "O O Sc Ta O O O O Ta Sc O O O O Sc Ta O O O O Ta Sc O O O O Sc Ta O O O O Ta Sc O O O O Sc Ta O O O O Sc Ta O O O O Sc Ta O O O O Ta Sc O O Ni Si Ni Ni Si Ni Ni Si Ni Ni Si Ni Ni Si Ni Ni Si Ni Ni Si Ni Ni Si Ni Ni Si Ni Ni Si Ni Ni Si Ni Ni Si Ni Ni Si Ni Ni Si Ni Ni Si Ni Ni Si Ni", "substrate_atoms": 60, "positions_from_the_learned_potential_A": [[1.82, 4.35, 6.68], [1.36, 0.9, 6.62], [1.6, 6.35, 7.25], [1.34, 2.64, 7.36], [4.72, 3.02, 7.78], [3.35, 6.92, 7.88], [2.23, 2.36, 9.0], [0.61, 6.03, 9.01], [4.03, 6.92, 9.6], [4.03, 3.19, 9.65], [4.88, 1.21, 9.85], [3.11, 5.03, 9.88], [2.38, 7.32, 10.65], [0.67, 3.72, 10.7], [1.5, 1.68, 10.91], [1.47, 5.41, 10.91], [4.95, 6.38, 11.44], [3.22, 2.67, 11.57], [2.22, 5.33, 12.64], [0.54, 1.63, 12.74], [4.01, 2.62, 13.28], [3.95, 6.33, 13.28], [4.78, 4.33, 13.48], [3.09, 0.71, 13.52], [2.38, 2.98, 14.34], [0.58, 6.79, 14.37], [1.4, 4.8, 14.58], [1.46, 1.08, 14.58], [4.94, 2.07, 15.11], [3.13, 5.8, 15.21], [2.22, 1.0, 16.31], [0.42, 4.73, 16.41], [3.89, 5.72, 16.94], [3.95, 2.0, 16.94], [4.78, 0.0, 17.15], [2.97, 3.81, 17.18], [2.26, 6.08, 18.01], [0.58, 2.46, 18.04], [1.4, 0.46, 18.24], [1.34, 4.18, 18.24], [4.82, 5.17, 18.78], [3.13, 1.47, 18.88], [2.05, 4.04, 19.99], [0.5, 0.45, 20.15], [3.72, 5.18, 20.5], [3.96, 1.44, 20.56], [4.6, 3.2, 20.81], [2.84, 7.07, 20.9], [2.49, 1.83, 21.9], [0.36, 5.61, 21.51], [1.22, 3.57, 22.03], [1.2, 7.19, 22.07], [-0.02, 1.14, 22.42], [2.68, 5.08, 22.4], [2.36, 7.36, 23.8], [4.81, 3.6, 23.62], [3.77, 5.16, 23.96], [3.64, 1.74, 23.74], [-0.01, 6.44, 23.76], [2.25, 3.27, 24.08], [1.63, 1.48, 38.18], [4.38, 1.49, 37.96], [3.01, 7.06, 37.28], [0.39, 7.06, 36.84], [1.79, 1.49, 36.04], [4.13, 1.49, 35.7], [2.34, 7.08, 34.88], [4.66, 7.07, 34.56], [0.92, 1.51, 33.89], [3.48, 1.51, 33.26], [2.08, 7.07, 32.65], [4.9, 7.1, 32.29], [1.57, 1.5, 31.45], [4.39, 1.53, 31.09], [2.98, 7.08, 30.46], [0.42, 7.08, 29.85], [1.78, 1.52, 29.17], [4.09, 1.51, 28.89], [2.25, 7.11, 27.98], [4.61, 7.11, 27.71], [0.96, 1.54, 26.89], [3.45, 1.5, 26.5], [2.13, 7.2, 25.57], [4.93, 7.11, 25.56], [1.57, 5.2, 38.18], [4.32, 5.21, 37.96], [3.07, 3.34, 37.28], [0.45, 3.34, 36.84], [1.73, 5.21, 36.04], [4.07, 5.2, 35.7], [2.4, 3.36, 34.88], [4.72, 3.35, 34.56], [0.86, 5.22, 33.89], [3.42, 5.22, 33.26], [2.14, 3.35, 32.65], [4.96, 3.38, 32.29], [1.51, 5.21, 31.45], [4.33, 5.24, 31.09], [3.04, 3.37, 30.47], [0.5, 3.37, 29.87], [1.74, 5.24, 29.18], [4.02, 5.23, 28.84], [2.36, 3.38, 28.0], [4.72, 3.37, 27.76], [0.84, 5.23, 26.96], [3.26, 5.3, 26.42], [2.05, 3.35, 25.74], [4.84, 3.4, 25.62]], "relaxed_positions_A": [[1.82, 4.35, 6.68], [1.36, 0.9, 6.62], [1.6, 6.35, 7.25], [1.34, 2.64, 7.36], [4.72, 3.02, 7.78], [3.35, 6.92, 7.88], [2.23, 2.36, 9.0], [0.61, 6.03, 9.01], [4.03, 6.92, 9.6], [4.03, 3.19, 9.65], [4.88, 1.21, 9.85], [3.11, 5.03, 9.88], [2.38, 7.32, 10.65], [0.67, 3.72, 10.7], [1.5, 1.68, 10.91], [1.47, 5.41, 10.91], [4.95, 6.38, 11.44], [3.22, 2.67, 11.57], [2.22, 5.33, 12.64], [0.54, 1.63, 12.74], [4.01, 2.62, 13.28], [3.95, 6.33, 13.28], [4.78, 4.33, 13.48], [3.09, 0.71, 13.52], [2.38, 2.98, 14.34], [0.58, 6.79, 14.37], [1.4, 4.8, 14.58], [1.46, 1.08, 14.58], [4.94, 2.07, 15.11], [3.13, 5.8, 15.21], [2.22, 1.0, 16.31], [0.42, 4.73, 16.41], [3.89, 5.72, 16.94], [3.95, 2.0, 16.94], [4.78, 0.0, 17.15], [2.97, 3.81, 17.18], [2.26, 6.08, 18.01], [0.58, 2.46, 18.04], [1.4, 0.46, 18.24], [1.34, 4.18, 18.24], [4.82, 5.17, 18.78], [3.13, 1.47, 18.88], [2.05, 4.03, 19.98], [0.5, 0.44, 20.13], [3.72, 5.15, 20.51], [3.97, 1.41, 20.57], [4.61, 3.18, 20.81], [2.86, 7.05, 20.89], [2.5, 1.81, 21.9], [0.35, 5.6, 21.49], [1.22, 3.55, 22.06], [1.22, 7.16, 22.07], [-0.01, 1.1, 22.43], [2.66, 5.05, 22.38], [2.45, 7.28, 23.78], [4.8, 3.61, 23.6], [3.77, 5.2, 23.95], [3.65, 1.76, 23.75], [0.07, 6.41, 23.78], [2.23, 3.28, 24.07], [1.57, 1.48, 38.19], [4.32, 1.49, 37.97], [2.96, 7.06, 37.29], [0.34, 7.06, 36.85], [1.74, 1.5, 36.05], [4.08, 1.49, 35.71], [2.28, 7.08, 34.89], [4.61, 7.08, 34.57], [0.87, 1.51, 33.9], [3.42, 1.51, 33.27], [2.02, 7.07, 32.66], [4.84, 7.1, 32.3], [1.51, 1.5, 31.46], [4.33, 1.53, 31.1], [2.93, 7.09, 30.51], [0.38, 7.08, 29.83], [1.74, 1.52, 29.18], [4.04, 1.51, 28.89], [2.22, 7.12, 27.98], [4.56, 7.12, 27.69], [0.95, 1.57, 26.87], [3.43, 1.53, 26.49], [2.2, 7.21, 25.56], [4.98, 7.13, 25.57], [1.51, 5.2, 38.19], [4.26, 5.21, 37.97], [3.02, 3.35, 37.29], [0.4, 3.34, 36.85], [1.68, 5.22, 36.05], [4.02, 5.21, 35.71], [2.34, 3.37, 34.89], [4.67, 3.36, 34.57], [0.81, 5.23, 33.9], [3.36, 5.23, 33.27], [2.09, 3.35, 32.66], [4.9, 3.38, 32.3], [1.45, 5.22, 31.46], [4.27, 5.25, 31.1], [3.0, 3.38, 30.51], [0.45, 3.38, 29.84], [1.7, 5.25, 29.19], [3.97, 5.25, 28.85], [2.32, 3.39, 28.02], [4.64, 3.38, 27.74], [0.81, 5.24, 27.0], [3.26, 5.3, 26.4], [2.07, 3.38, 25.73], [4.84, 3.44, 25.61]], "largest_force_eV_per_A": 0.072}, "run_times": ["structure search with the learned potential PET-MAD and D3 (108 atoms): 200 s on 16 vCPUs (AMD EPYC).", "r²SCAN+rVV10 potentials and edges of a bulk crystal in our DFT code (12 atoms): 5 s on 16 vCPUs (AMD EPYC).", "HSE06 band edges of a bulk crystal in our DFT code (12 atoms): 11 s on 16 vCPUs (AMD EPYC).", "r²SCAN+rVV10 relaxation of a slab in our DFT code, 7 runs (48 to 108 atoms): 42 to 508 s each on 16 vCPUs (AMD EPYC, Intel Xeon).", "r²SCAN+rVV10 single point of a slab in our DFT code, 7 runs (48 to 108 atoms): 41 to 396 s each on 16 vCPUs (Intel Xeon)."]}